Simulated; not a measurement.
{"property": "cleavage with guests", "host": "Al", "host_structure": "fcc", "plane": "(1 1 1)", "guest": "Co on Al sites", "coverage": "3.63 per nm², which is 1 in 4 of the plane's own cells", "series": ["The cleavage of fcc Al on (1 1 1), with guests on Al sites, 1 in 4 cells", "The cleavage of fcc Al on (1 1 1), with Co on Al sites"], "definition": "The guests lie in an ordered sheet at the cut. The work of separation is the energy to part the crystal at a cut, per unit area, and so is the sum of the two new faces' energies. The rigid one moves the two sides apart with no atom relaxed, and the traction is its slope with the opening. The relaxed work's change for each guest is the guest's energy on the new face less that in the crystal, which is the segregation energy in Rice and Wang's theory of embrittlement. A negative one weakens the crystal. The number of guests is fixed, as in a fast fracture, and every cell is neutral. The relaxed work takes them from their lowest form in the crystal to their lowest on a face, and the rigid one parts the crystal as it has relaxed around them. The rigid values are those of one cut. The cut one layer further along, or one that leaves the guests on the other half, can be weaker. Other defects of the same atoms in the crystal, such as an interstitial guest beside a vacancy, weren't searched, and may be lower. The z axis is the plane's normal, so a slab's upper face is (1 1 1).", "method": "r²SCAN in VASP 6.6.1 (a patched build), on 28 sites that are 16.1 Å thick, in a cell of 5.64 × 5.64 Å at 60°, with about 12.5 Å of vacuum once they're apart. The learned potential PET-MAD ranked the plane's cuts, of which r²SCAN's lowest was taken, and searched the clean faces for a reconstruction in this cell. It then relaxed the guest from the faces' outermost Al sites, and from each sort of Al site in the crystal, in 22 relaxations. r²SCAN relaxed the lowest forms, and every value and structure here is DFT's. In the crystal the plane's lattice and the cell's lean were held, and its height relaxed on the coarser mesh, so the traction at no opening isn't quite zero. The guest started from 6 and 2 μB, which VASP spreads over all its valence electrons, so that its d shell gets under half. Proposed forms in which a layer peels off, or a whole dense plane of a clean face slides onto other sites, were left out, since in a metastable crystal they begin another phase. The slab's middle, with 4 of its atoms, was held as in the crystal. The rest was relaxed on 48 k-points, and the energy is on 121 k-points, with Methfessel–Paxton smearing of 0.4 eV and, where its faces differ, a dipole correction. A relaxation had that only if the slab has a gap and its two vacuum levels differ by over 1 eV. The closed cell has the same points in the plane, and its cut was opened by lengthening its third vector, with fewer points along that as it opens, which can move the curve's tail by up to 3% of the work. All values are from plane waves to 600 eV and the PAW datasets Al and Co_sv_GW. Stresses were corrected for the basis's Pulay stress. The clean cells were run without spin. PBEsol, RPBE and r²SCAN+rVV10 repeated the key energies, and the traction at r²SCAN's peak, as single points on its structures, strained to their own lattices, but for r²SCAN+rVV10, which is on r²SCAN's. The other functionals had the starting moments of r²SCAN's magnetic states, and tried no others. Bader's charges are from critic2. Neighbours are listed out to 3.44 Å, or to 1.22 times the nearest one's distance if that is more, and gaps are those on the k-mesh. There is no spin–orbit coupling, zero-point motion or temperature.", "known_errors": "On the cases calculated so far, the main method missed its check against published measurements, most of them taken from abstracts or at second hand: against solutes' measured enthalpies of segregation to elements' surfaces, the sign was right in 63 of 69. The size was off by 85% (0.33 eV) at the median of 30, and typically 1.7 times the measured one, and the order was right in 87% of the pairs whose measurements differ by over 30%. In a few tests, a finer k-mesh, a thicker slab or single points in a second code, our DFT code, moved a guest's change in the relaxed work by about 0.01 eV, or under 1% of its cell's work. A harder search of 9 random cases moved none by over 0.01 eV. Those forms are included, but a face, or a guest on a site, may have a lower one too. The changes in the rigid work and the traction depend far more on the guest's form, and on how it lies to the cut: with N in AlN, two equally low forms give the first as 0.0 and −1.0 eV. ", "doubts": ["Some of these results are doubtful; see the notes after them."], "change_in_the_relaxed_work_eV_per_guest": {"r2SCAN": 0.26, "PBEsol": 0.37, "RPBE": 0.29, "r2SCAN+rVV10": 0.29}, "agreement_on_that_change": "The methods agree on the sign. They span 0.11 eV, or 36% of their mean size.", "change_in_the_relaxed_work_percent": {"r2SCAN": 7.9, "PBEsol": 10.7, "RPBE": 10.8, "r2SCAN+rVV10": 7.5}, "change_in_the_rigid_work_eV_per_guest": {"r2SCAN": 0.45, "PBEsol": 0.72, "RPBE": 0.58, "r2SCAN+rVV10": 0.49}, "change_in_the_peak_traction_percent": {"r2SCAN": 16.8, "PBEsol": 27.5, "RPBE": 24.7, "r2SCAN+rVV10": 16.9}, "agreement_on_the_traction's_change": "The methods agree on the sign. They span 10.7 percentage points, or 50% of their mean size.", "relaxed_work_of_separation_J_per_m2": {"with_guests": {"r2SCAN": 2.04, "PBEsol": 2.16, "RPBE": 1.678, "r2SCAN+rVV10": 2.37}, "clean": {"r2SCAN": 1.89, "PBEsol": 1.954, "RPBE": 1.514, "r2SCAN+rVV10": 2.2}}, "peak_traction_GPa": {"with_guests": {"r2SCAN": 15.9, "PBEsol": 15.5, "RPBE": 13.5, "r2SCAN+rVV10": 16.4}, "clean": {"r2SCAN": 13.6, "PBEsol": 12.1, "RPBE": 10.8, "r2SCAN+rVV10": 14.0}}, "cut": {"bonds_broken_in_the_cell": "12 Al–Al of 2.82 Å", "outermost_atoms": "4 Al on both faces", "gap_between_its_atomic_planes_ang": 2.3}, "perfect_crystal_r2SCAN": {"space_group": "Fm-3m (225)", "conventional_cell_to_which_the_indices_refer": {"a_ang": 3.988}, "atoms": [{"element": "Al", "neighbours_ang": "12 Al at 2.820", "bader_charge_e": 0.0}]}, "guest_in_the_crystal_r2SCAN": {"distance_from_the_cut's_middle_ang": 1.07, "neighbours_ang": "6 Al at 2.675, 6 Al at 2.820", "bader_charge_e": -1.22, "moment_muB": 0.56, "expansion_along_the_normal_on_the_coarser_mesh_ang": -0.26, "that_on_the_finer_mesh_estimated_from_its_remaining_stress_ang": -0.21, "starts_on_the_coarser_mesh": [{"start": "one of the search's, from 6 μB on the guest", "ended": "as the one given"}, {"start": "one of the search's, from 2 μB on the guest", "energy_eV": 0.0}], "structure": {"cell_ang": [[5.64, 0.0, 0.0], [2.82, 4.884, 0.0], [-2.82, -1.628, 15.855]], "atoms_ang": ["Al 1.410 0.814 1.126", "Al 2.829 1.633 3.343", "Al 4.230 2.442 5.648", "Al 5.639 3.256 7.944", "Al 7.050 4.070 10.251", "Al 8.489 4.901 12.575", "Al 2.849 3.239 1.016", "Al 4.230 4.061 3.343", "Al 5.639 4.885 5.647", "Al 7.050 5.700 7.944", "Al 8.469 6.508 10.247", "Al 9.870 7.293 12.575", "Al 11.280 8.141 14.723", "Al 4.230 0.848 1.016", "Al 5.632 1.633 3.343", "Al 7.050 2.441 5.647", "Al 8.461 3.256 7.944", "Al 9.870 4.080 10.247", "Al 11.251 4.901 12.575", "Al 12.690 5.699 14.723", "Al 5.611 3.239 1.016", "Al 7.050 4.070 3.339", "Al 8.461 4.885 5.647", "Al 9.870 5.699 7.942", "Al 11.272 6.508 10.247", "Al 12.690 7.327 12.465", "Al 14.100 8.141 14.723", "Co 9.870 5.699 14.723"]}}, "guest_on_a_face_r2SCAN": {"face": "upper", "height_over_the_host's_outermost_atom_ang": -0.31, "neighbours_ang": "3 Al at 2.525, 2 Al at 2.820, 2 Al at 2.837, 2 Al at 2.855", "bader_charge_e": -1.29, "moment_muB": 1.33, "work_function_eV": 4.08, "moment_muB_per_cell": 1.17, "starts_on_the_coarser_mesh": [{"start": "one of the search's, from 6 μB on the guest", "ended": "as the one given"}, {"start": "one of the search's, from 2 μB on the guest", "energy_eV": 0.0}], "structure": {"cell_ang": [[5.64, 0.0, 0.0], [2.82, 4.884, 0.0], [0.0, 0.0, 26.3]], "atoms_ang": ["Al 1.405 0.817 6.200", "Al 2.816 1.631 8.527", "Al 4.228 2.444 10.831", "Al 5.640 3.256 13.158", "Al 7.053 4.069 15.474", "Al 8.479 4.889 17.794", "Al 2.816 3.259 6.197", "Al 4.226 4.072 8.527", "Al 5.637 4.886 10.839", "Al 7.050 5.699 13.158", "Al 8.471 6.506 15.471", "Al 9.876 7.308 17.794", "Al 11.299 8.130 20.049", "Al 4.225 0.818 6.197", "Al 5.635 1.631 8.527", "Al 7.048 2.443 10.839", "Al 8.460 3.256 13.158", "Al 9.873 4.078 15.471", "Al 11.275 4.887 17.790", "Al 12.692 5.715 20.047", "Al 5.634 3.259 6.197", "Al 7.046 4.073 8.523", "Al 8.459 4.886 10.839", "Al 9.870 5.699 13.158", "Al 11.275 6.507 15.471", "Al 12.695 7.324 17.702", "Al 14.087 8.131 20.047", "Co 9.890 5.687 19.735"]}}, "clean_slab_r2SCAN": {"work_function_eV": 4.08, "largest_move_from_the_crystal's_sites_ang": 0.04}, "rigid_opening_with_guests_r2SCAN": {"columns": ["opening_ang", "energy_J_per_m2", "traction_GPa", "largest_moment_muB"], "rows": ["0 | 0.0 | -0.57 | 0.56", "0.25 | 0.176 | 12.5 | 1.11", "0.45 | 0.468 | 15.7 | 1.32", "0.51 | 0.563 | 15.9 | 1.36", "0.65 | 0.782 | 15.2 | 1.42", "0.9 | 1.129 | 12.2 | 1.47", "1.4 | 1.593 | 6.67 | 1.49", "2.2 | 1.937 | 2.55 | 1.5", "apart | 2.155 | – | 1.51"]}, "rigid_opening_clean_r2SCAN": {"columns": ["opening_ang", "energy_J_per_m2", "traction_GPa"], "rows": ["0 | 0.0 | 0.33", "0.25 | 0.172 | 11.3", "0.45 | 0.427 | 13.6", "0.65 | 0.695 | 12.9", "0.9 | 0.986 | 10.3", "1.4 | 1.387 | 5.84", "2.2 | 1.692 | 2.41", "apart | 1.893 | –"]}, "notes_on_the_results": {"doubts": ["From either of two starts, a single point for PBEsol's value kept under half the moments of the state that it repeats, so it may be another magnetic state's.", "From either of two starts, a single point for RPBE's value kept under half the moments of the state that it repeats, so it may be another magnetic state's."]}, "run_times": ["r²SCAN relaxation of the crystal, in VASP (1 atoms): 97 s on 16 vCPUs (AMD EPYC).", "a search of cuts and their faces on the learned potential PET-MAD (7 atoms): 77 s on 16 vCPUs (AMD EPYC).", "r²SCAN relaxation of a slab, in VASP (7 atoms): 46 s on 16 vCPUs (AMD EPYC).", "r²SCAN relaxation of a slab, from a shake, in VASP (7 atoms): 198 s on 16 vCPUs (AMD EPYC).", "a search of faces in a wider cell on the learned potential PET-MAD (28 atoms): 206 s on 16 vCPUs (AMD EPYC).", "r²SCAN relaxation of a slab, in VASP, 3 runs (28 atoms): 111 to 6,295 s each on 32 vCPUs (AMD EPYC).", "r²SCAN relaxation of a slab, from a shake, in VASP (28 atoms): 769 s on 32 vCPUs (AMD EPYC).", "a search of a guest's sites on the learned potential PET-MAD (28 atoms): 70 s on 16 vCPUs (AMD EPYC).", "r²SCAN single point of the closed cell, in VASP, 3 runs (28 atoms): 97 to 4,202 s each on 32 vCPUs (AMD EPYC, Intel Xeon).", "r²SCAN single point of a slab, in VASP, 4 runs (28 atoms): 180 to 1,418 s each on 32 vCPUs (AMD EPYC).", "r²SCAN single point of a partly opened cut, in VASP, 13 runs (28 atoms): 197 to 6,743 s each on 32 vCPUs (AMD EPYC, Intel Xeon).", "PBEsol relaxation of the crystal, in VASP (1 atoms): 20 s on 16 vCPUs (AMD EPYC).", "PBEsol single point of the closed cell, in VASP, 3 runs (28 atoms): 165 to 3,965 s each on 32 vCPUs (AMD EPYC, Intel Xeon).", "PBEsol single point of a slab, in VASP, 6 runs (28 atoms): 73 to 3,270 s each on 32 vCPUs (AMD EPYC, Intel Xeon).", "PBEsol single point of a partly opened cut, in VASP, 3 runs (28 atoms): 100 to 4,008 s each on 32 vCPUs (AMD EPYC, Intel Xeon).", "RPBE relaxation of the crystal, in VASP (1 atoms): 23 s on 16 vCPUs (AMD EPYC).", "RPBE single point of the closed cell, in VASP, 3 runs (28 atoms): 101 to 3,812 s each on 32 vCPUs (AMD EPYC, Intel Xeon).", "RPBE single point of a slab, in VASP, 6 runs (28 atoms): 60 to 3,161 s each on 32 vCPUs (AMD EPYC, Intel Xeon).", "RPBE single point of a partly opened cut, in VASP, 3 runs (28 atoms): 137 to 4,030 s each on 32 vCPUs (AMD EPYC).", "r²SCAN+rVV10 single point of the closed cell, in VASP, 2 runs (28 atoms): 144 to 5,977 s each on 32 vCPUs (AMD EPYC, Intel Xeon).", "r²SCAN+rVV10 single point of a slab, in VASP, 4 runs (28 atoms): 183 to 1,878 s each on 32 vCPUs (AMD EPYC, Intel Xeon).", "r²SCAN+rVV10 single point of a partly opened cut, in VASP, 2 runs (28 atoms): 382 to 6,418 s each on 32 vCPUs (AMD EPYC, Intel Xeon).", "r²SCAN relaxation of the crystal with its guest, in VASP, 2 runs (28 atoms): 5,865 to 8,053 s each on 32 vCPUs (AMD EPYC)."]}